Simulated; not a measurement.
{"material": "P6₃/mmc MnSb(10-10) on F-43m Li₂AgSb(110)", "family": "metals on semiconductors and insulators", "design": {"substrate": "Li2AgSb", "film": "MnSb", "fit": 1}, "method": "One abrupt interface between two stoichiometric slabs in vacuum, at 0 K, with the film strained to the substrate. Indices are on the axes of each space group's standard setting. Each crystal was relaxed beforehand in r²SCAN+rVV10 in VASP. The learned potential PET-MAD ranked its faces and endings, and with D3 chose the arrangement, and but for magnetic metals and some other magnets set the film's thinning and inner displacements and each slab's far face, which DFT holds as they are. r²SCAN+rVV10 in our DFT code (PAW, 480 eV, dipole correction) relaxed up to 6 Å on each side of the interface, and the same atoms of each slab alone, for up to three pairs of endings. The values are those of the pair with the highest work of separation less the cost of its two cuts, which is the potential's less what the bare slabs gain in DFT. Band edges are those of the unstrained bulk crystals in HSE06, plus any spin–orbit shift from r²SCAN in VASP, lined up by the atoms' potentials in each slab's middle, and followed to the interface along any field there.", "check_against_measurements": {"summary": "The barriers were compared with published measurements on 249 pairs, whatever face was measured and with a pair's two barriers related by its measured gap, and were 0.45 eV off for electrons and 0.53 for holes (root mean square), with the largest misses on wide gaps. Their differences between two substrates under one metal beat predicting none, though for electrons only narrowly without the gaps of over 5 eV, but those between two metals on one substrate didn't: they were 0.44 eV off against 0.38, though 70% of those measured at 0.2 eV or more had the right sign. The works were compared with those of 62 pairs, mostly from liquid drops on ceramics or glass and then raised by 28% (the median by which the solid metals' calculated surface energies exceed their liquids' measured surface tensions), and were 0.76 J/m² too high on average, most of all on nitrides, SiC and diamond, and their differences were worse than predicting none (1.04 against 0.54 J/m²). The dipole is unchecked. Where two metals' barriers were calculated to differ by 0.65 eV or more, the measured difference was typically a third of that, so a ranking of metals is the calculation's, and may not hold in real contacts. The 25 electron barriers that were calculated at 0.6 eV or less, with 1.5 eV or more for holes, were 0.5 eV too low on average. About a fifth of the library was added after this comparison: most of its magnets, ordered alloys and semimetals, every crystal of over 24 atoms, and those with Pr, Nd or a noble gas. Eleven electron barriers with those metals, seven of them Cr's, were then 0.77 eV off, or 0.43 without Cr on BN, which was 2.2 eV too low. Three more were stopped unfinished.", "properties": {"electron barrier": {"bar": "missed, with an error in a change of substrate of 0.63 eV, against a bar of 0.40 and 1.31 for predicting no change", "least_change_taken_as_resolved": "0.65 eV"}, "hole barrier": {"bar": "missed, with an error in a change of substrate of 0.80 eV, against a bar of 0.40 and 1.71 for predicting no change", "least_change_taken_as_resolved": "0.8 eV"}}, "failed": {"a barrier's change between two metals on one substrate": "an error of 0.44 eV, against a bar of 0.40 and 0.38 for predicting no change", "work of separation": "an error in a change of 1.04 J/m², against a bar of 0.45 and 0.54 for predicting no change"}}, "known_limit": "Against measurements of liquid metals on crystals with a gap, this method's works of separation did worse than predicting no change. They are those of ideal, clean faces, and can be many times the measured ones, above all on diamond, SiC and nitrides. Our DFT code often warns that a k-mesh, which is shifted off Γ, lacks the crystal's symmetry. For 107 bulk crystals with that warning, the HSE06 gaps were within 0.1 eV of VASP's. Its effect on the slabs is untested.", "warnings": ["r²SCAN often makes a magnetic metal's moments too large, as it may MnSb's.", "Nothing tests how far the two crystals would react in time, or whether this interface could be grown. Other faces, endings or oxygen contents can give very different values."], "caution": "Some of these results are doubtful; see the notes after them.", "substrate": {"formula": "Li2AgSb", "space_group": "F-43m", "lattice_lengths_A": [6.583, 6.583, 6.583], "face": "(110)", "cells_in_the_ending": 1, "outer_planes_before_relaxing": "Li₂AgSb, Li₂AgSb at 2.3 Å", "on_the_relaxed_bare_face": "each element's outermost atom lies at a depth of 0.0 Å for Li, 1.4 Å for Sb and 1.9 Å for Ag", "hse06_gap_eV": 0.67, "r2scan_rvv10_gap_without_spin_orbit_coupling_eV": 0.7, "spin_orbit_coupling_included": true, "bare_ionisation_energy_eV": 3.05, "bare_electron_affinity_eV": 2.39}, "film": {"formula": "MnSb", "space_group": "P6_3/mmc", "lattice_lengths_A": [4.125, 4.125, 5.763], "face": "(10-10)", "cells_in_the_ending": 1, "outer_planes_before_relaxing": "Sb, Mn₂ at 1.2 Å, Sb at 2.4 Å", "on_the_relaxed_bare_face": "each element's outermost atom lies at a depth of 0.0 Å for Sb and 1.3 Å for Mn", "note": "The lattice lengths are the unstrained crystal's, and the bare levels the strained film's.", "bare_work_function_eV": 4.68}, "fit": "4 cells of MnSb(10-10) on 3 of Li₂AgSb(110), with [1-210] along [1-1-2], in 91.9 Å² and 184 atoms; the film is strained by −1.1% and −2.3% in the plane and +1.8% along its normal", "values": {"electron_barrier_eV": 1.01, "hole_barrier_eV": -0.35, "work_of_separation_J_per_m2": 0.75, "shortest_distance_across_A": 2.72, "interface_dipole_eV": 1.28}, "standard_errors": {"electron_barrier_eV": 0.35, "hole_barrier_eV": 0.35, "interface_dipole_eV": 0.35}, "definitions": {"electron_barrier_eV": "The substrate's conduction edge less the Fermi level.", "hole_barrier_eV": "The Fermi level less the substrate's valence edge.", "work_of_separation_J_per_m2": "The energy to part the interface into two relaxed slabs, with the film still strained.", "shortest_distance_across_A": "The shortest distance between an atom of the substrate and one of the film.", "interface_dipole_eV": "How far joining raises the film's levels against the substrate's, from where a common vacuum level puts them.", "standard_errors": "Rough allowances for tied endings, a field in a slab, charge in r²SCAN's bands or a semimetal's gap on the k-mesh. They aren't statistical, and leave out the method's own error."}, "search": ["the learned potential PET-MAD, with D3's dispersion, relaxed 32 placings, and has a work of separation of 1.36 J/m² for this one", "Li₂AgSb ends, before relaxing and in one cell of its face, in Li₂AgSb, Li₂AgSb at 2.3 Å", "MnSb ends, before relaxing and in one cell of its face, in Sb, Mn₂ at 1.2 Å, Sb at 2.4 Å", "the potential has no spin, and was given V in place of Mn", "in the search, magnetic MnSb kept its bulk's structure throughout"], "other_endings": [], "bonding": "shortest distance across 2.72 Å (Sb–Li, the film's atom first); contacts within 1.17 times their covalent radii and 0.7 Å of both atoms' shortest: Sb–Li 13.1 per nm² at 2.72–3.08 Å, Mn–Li 6.5 per nm² at 2.77–2.97 Å, Sb–Ag 5.4 per nm² at 2.78–3.29 Å, Sb–Sb 1.1 per nm² at 2.79 Å, Mn–Ag 3.3 per nm² at 2.82–3.10 Å, Mn–Sb 2.2 per nm² at 2.91–3.04 Å", "magnetism": ["bulk MnSb is ferromagnetic, with 3.8 µB on Mn and 3.7 µB for each formula unit, which came lowest from 6 collinear starts in VASP's r²SCAN before it was relaxed, by 80 meV for each magnetic atom; longer and non-collinear orders weren't tried, and the real crystal's may differ", "in our DFT code's spheres, which differ from VASP's, its magnetic atoms nearest the interface have 3.7 to 3.9 µB on Mn, against 3.9 µB on Mn at the bare face; inside the slab they have 3.8 µB on Mn", "with spins started as in the bulk, the joined cell has 117.2 µB, and its parts 117.7"], "moments_of_the_structures_atoms_bohr_magnetons": [-0.0, -0.0, -0.0, -0.0, -0.0, 0.0, -0.0, -0.0, -0.0, 0.0, -0.0, -0.0, -0.0, 0.0, -0.0, -0.0, 0.0, 0.0, -0.0, -0.0, -0.0, 0.0, -0.0, -0.0, -0.0, 0.0, -0.0, -0.0, 0.0, 0.0, -0.0, -0.01, -0.0, -0.0, 0.0, -0.0, -0.02, -0.03, 0.0, -0.03, -0.0, 0.0, -0.0, -0.0, -0.0, -0.0, -0.0, -0.0, 0.0, 0.0, -0.0, -0.0, -0.0, -0.0, -0.0, -0.0, 0.0, 0.0, 0.0, -0.0, 0.0, -0.0, -0.0, 0.0, 0.0, 0.0, 0.0, -0.0, 0.0, 0.0, -0.0, 0.01, 0.0, 0.0, 0.0, -0.0, -0.01, -0.01, -0.01, 0.04, -0.0, 0.0, -0.0, -0.0, -0.0, -0.0, -0.0, -0.0, -0.0, 0.0, -0.0, -0.0, -0.0, -0.0, -0.0, -0.0, 0.0, 0.0, -0.0, -0.0, -0.0, -0.0, -0.0, -0.0, 0.0, 0.0, -0.0, -0.0, -0.0, -0.0, -0.0, -0.0, 0.0, 0.0, -0.0, -0.0, -0.02, -0.0, -0.01, -0.04, -0.21, 3.95, 3.94, -0.16, -0.16, 3.75, 3.75, -0.17, -0.16, 3.73, 3.74, -0.15, -0.14, 3.79, 3.82, -0.08, -0.2, 3.94, 3.95, -0.16, -0.17, 3.76, 3.75, -0.17, -0.16, 3.76, 3.73, -0.17, -0.15, 3.82, 3.72, -0.12, -0.2, 3.95, 3.94, -0.16, -0.17, 3.75, 3.75, -0.17, -0.16, 3.74, 3.74, -0.15, -0.17, 3.75, 3.88, -0.09, -0.21, 3.94, 3.95, -0.16, -0.16, 3.75, 3.75, -0.17, -0.16, 3.78, 3.75, -0.17, -0.16, 3.75, 3.71, -0.15], "structure": {"cell_A": [[4.655, 6.583, 0.0], [-9.31, 6.583, 0.0], [0.0, 0.0, 50.4]], "symbols": "Li Li Ag Sb Li Li Ag Sb Li Li Ag Sb Li Li Ag Sb Li Li Ag Sb Li Li Ag Sb Li Li Ag Sb Li Li Ag Sb Li Li Ag Sb Li Li Ag Sb Li Li Ag Sb Li Li Ag Sb Li Li Ag Sb Li Li Ag Sb Li Li Ag Sb Li Li Ag Sb Li Li Ag Sb Li Li Ag Sb Li Li Ag Sb Li Li Ag Sb Li Li Ag Sb Li Li Ag Sb Li Li Ag Sb Li Li Ag Sb Li Li Ag Sb Li Li Ag Sb Li Li Ag Sb Li Li Ag Sb Li Li Ag Sb Li Li Ag Sb Sb Mn Mn Sb Sb Mn Mn Sb Sb Mn Mn Sb Sb Mn Mn Sb Sb Mn Mn Sb Sb Mn Mn Sb Sb Mn Mn Sb Sb Mn Mn Sb Sb Mn Mn Sb Sb Mn Mn Sb Sb Mn Mn Sb Sb Mn Mn Sb Sb Mn Mn Sb Sb Mn Mn Sb Sb Mn Mn Sb Sb Mn Mn Sb", "substrate_atoms": 120, "positions_from_the_learned_potential_A": [[-2.33, 10.11, 7.11], [-4.65, 8.09, 7.35], [-2.33, 6.36, 7.45], [-4.65, 11.52, 7.02], [-4.65, 6.46, 9.47], [-2.33, 11.41, 9.6], [-4.66, 9.95, 9.44], [-2.33, 8.28, 9.44], [-2.33, 9.87, 11.8], [-4.65, 8.23, 11.8], [-2.33, 6.58, 11.8], [-4.65, 11.52, 11.8], [-4.65, 13.17, 14.13], [-2.33, 11.52, 14.13], [-4.65, 9.87, 14.13], [-2.33, 8.23, 14.13], [-2.33, 9.87, 16.46], [-4.65, 8.23, 16.46], [-2.33, 6.58, 16.46], [-4.65, 11.52, 16.46], [-4.65, 6.58, 18.79], [-2.33, 11.52, 18.79], [-4.65, 9.87, 18.79], [-2.33, 8.23, 18.79], [-2.33, 9.87, 21.11], [-4.65, 8.23, 21.11], [-2.33, 6.58, 21.11], [-4.65, 11.52, 21.11], [-4.65, 6.58, 23.44], [-2.33, 11.52, 23.44], [-4.65, 9.87, 23.44], [-2.33, 8.23, 23.44], [-2.34, 9.85, 26.03], [-4.63, 7.72, 26.19], [-2.26, 6.54, 25.6], [-4.6, 11.59, 25.61], [-5.97, 5.95, 28.49], [-2.58, 9.87, 29.6], [-4.65, 9.92, 27.68], [-3.91, 7.64, 28.94], [2.33, 3.53, 7.11], [0.0, 1.51, 7.35], [-6.98, 6.36, 7.45], [0.0, 4.94, 7.02], [-4.65, 13.04, 9.47], [2.33, 4.83, 9.6], [-0.0, 3.37, 9.44], [-6.98, 8.28, 9.44], [-6.98, 9.87, 11.8], [0.0, 1.65, 11.8], [-6.98, 6.58, 11.8], [0.0, 4.94, 11.8], [-0.0, 6.58, 14.13], [2.33, 4.94, 14.13], [0.0, 3.29, 14.13], [-6.98, 8.23, 14.13], [2.33, 3.29, 16.46], [0.0, 1.65, 16.46], [-6.98, 6.58, 16.46], [-0.0, 4.94, 16.46], [0.0, 0.0, 18.79], [2.33, 4.94, 18.79], [0.0, 3.29, 18.79], [-6.98, 8.23, 18.79], [2.33, 3.29, 21.11], [0.0, 1.65, 21.11], [-6.98, 6.58, 21.11], [0.0, 4.94, 21.11], [0.0, 0.0, 23.44], [2.33, 4.94, 23.44], [0.0, 3.29, 23.44], [-6.98, 8.23, 23.44], [2.43, 3.49, 25.4], [-0.31, 2.01, 25.97], [-6.84, 6.34, 25.63], [0.05, 5.06, 25.97], [-8.91, 6.38, 28.02], [2.44, 4.74, 27.74], [0.2, 4.21, 28.93], [-7.21, 8.44, 27.32], [-2.33, 3.53, 7.11], [0.0, 8.09, 7.35], [2.33, 6.36, 7.45], [-4.65, 4.94, 7.02], [0.0, 6.46, 9.47], [-2.33, 4.83, 9.6], [-4.66, 3.37, 9.44], [-2.33, 1.7, 9.44], [-2.33, 3.29, 11.8], [0.0, 8.23, 11.8], [2.33, 6.58, 11.8], [-4.65, 4.94, 11.8], [-4.65, 6.58, 14.13], [-2.33, 4.94, 14.13], [0.0, 9.87, 14.13], [2.33, 8.23, 14.13], [-2.33, 3.29, 16.46], [0.0, 8.23, 16.46], [2.33, 6.58, 16.46], [-4.65, 4.94, 16.46], [0.0, 6.58, 18.79], [-2.33, 4.94, 18.79], [-0.0, 9.87, 18.79], [2.33, 8.23, 18.79], [-2.33, 3.29, 21.11], [0.0, 8.23, 21.11], [2.33, 6.58, 21.11], [-4.65, 4.94, 21.11], [0.0, 6.58, 23.44], [-2.33, 4.94, 23.44], [0.0, 9.87, 23.44], [2.33, 8.23, 23.44], [-2.22, 3.92, 27.25], [0.23, 8.27, 25.79], [2.4, 6.56, 25.68], [-4.53, 4.78, 25.81], [1.78, 6.31, 29.74], [-1.36, 6.42, 28.22], [-4.8, 3.59, 28.28], [-1.42, 1.74, 28.91], [0.78, 4.75, 43.38], [0.78, 7.22, 42.17], [3.11, 5.57, 42.17], [-8.53, 6.4, 40.96], [1.94, 6.4, 39.75], [-2.71, 2.28, 38.53], [-0.38, 0.64, 38.53], [-5.04, 11.33, 37.32], [0.78, 4.75, 36.11], [0.78, 7.22, 34.9], [3.11, 5.57, 34.9], [-8.53, 6.4, 33.68], [1.94, 6.4, 32.47], [-0.38, 5.57, 31.26], [1.94, 3.93, 31.26], [-5.04, 11.33, 30.04], [-3.88, 8.04, 43.38], [-3.88, 10.51, 42.17], [-1.55, 8.86, 42.17], [-3.88, 3.1, 40.96], [-2.71, 9.69, 39.75], [-7.37, 5.57, 38.53], [-5.04, 3.93, 38.53], [-0.38, 8.04, 37.32], [-3.88, 8.04, 36.11], [-3.88, 10.51, 34.9], [-1.55, 8.86, 34.9], [-3.88, 3.1, 33.68], [-2.71, 9.69, 32.47], [-5.04, 8.86, 31.26], [-2.71, 7.22, 31.26], [-0.38, 8.04, 30.04], [-1.55, 1.46, 43.38], [-1.55, 3.93, 42.17], [0.78, 2.28, 42.17], [-6.2, 9.69, 40.96], [-0.38, 3.1, 39.75], [-0.38, 5.57, 38.53], [1.94, 3.93, 38.53], [-7.37, 8.04, 37.32], [-1.55, 1.46, 36.11], [-1.55, 3.93, 34.9], [0.78, 2.28, 34.9], [-6.2, 9.69, 33.68], [-0.38, 3.1, 32.47], [-2.71, 2.28, 31.26], [-0.38, 0.64, 31.26], [-7.37, 8.04, 30.04], [-6.2, 4.75, 43.38], [-6.2, 7.22, 42.17], [-3.88, 5.57, 42.17], [-1.55, 6.4, 40.96], [-5.04, 6.4, 39.75], [-5.04, 8.86, 38.53], [-2.71, 7.22, 38.53], [-2.71, 4.75, 37.32], [-6.2, 4.75, 36.11], [-6.2, 7.22, 34.9], [-3.88, 5.57, 34.9], [-1.55, 6.4, 33.68], [-5.04, 6.4, 32.47], [-7.37, 5.57, 31.26], [-5.04, 3.93, 31.26], [-2.71, 4.75, 30.04]], "relaxed_positions_A": [[-2.33, 10.11, 7.11], [-4.65, 8.09, 7.35], [-2.33, 6.36, 7.45], [-4.65, 11.52, 7.02], [-4.65, 6.46, 9.47], [-2.33, 11.41, 9.6], [-4.66, 9.95, 9.44], [-2.33, 8.28, 9.44], [-2.33, 9.87, 11.8], [-4.65, 8.23, 11.8], [-2.33, 6.58, 11.8], [-4.65, 11.52, 11.8], [-4.65, 13.17, 14.13], [-2.33, 11.52, 14.13], [-4.65, 9.87, 14.13], [-2.33, 8.23, 14.13], [-2.33, 9.87, 16.46], [-4.65, 8.23, 16.46], [-2.33, 6.58, 16.46], [-4.65, 11.52, 16.46], [-4.65, 6.58, 18.79], [-2.33, 11.52, 18.79], [-4.65, 9.87, 18.79], [-2.33, 8.23, 18.79], [-2.33, 9.87, 21.11], [-4.65, 8.23, 21.11], [-2.33, 6.58, 21.11], [-4.65, 11.52, 21.11], [-4.65, 6.58, 23.44], [-2.33, 11.52, 23.44], [-4.65, 9.87, 23.44], [-2.33, 8.23, 23.44], [-2.32, 9.82, 26.18], [-4.69, 8.01, 25.82], [-2.26, 6.66, 25.8], [-4.61, 11.55, 25.61], [-5.53, 6.12, 28.61], [-2.49, 10.03, 29.56], [-4.68, 9.92, 27.77], [-3.18, 7.74, 28.32], [2.33, 3.53, 7.11], [0.0, 1.51, 7.35], [-6.98, 6.36, 7.45], [0.0, 4.94, 7.02], [-4.65, 13.04, 9.47], [2.33, 4.83, 9.6], [-0.0, 3.37, 9.44], [-6.98, 8.28, 9.44], [-6.98, 9.87, 11.8], [0.0, 1.65, 11.8], [-6.98, 6.58, 11.8], [0.0, 4.94, 11.8], [0.0, 6.58, 14.13], [2.33, 4.94, 14.13], [0.0, 3.29, 14.13], [-6.98, 8.23, 14.13], [2.33, 3.29, 16.46], [0.0, 1.65, 16.46], [-6.98, 6.58, 16.46], [0.0, 4.94, 16.46], [0.0, 0.0, 18.79], [2.33, 4.94, 18.79], [0.0, 3.29, 18.79], [-6.98, 8.23, 18.79], [2.33, 3.29, 21.11], [0.0, 1.65, 21.11], [-6.98, 6.58, 21.11], [0.0, 4.94, 21.11], [0.0, 0.0, 23.44], [2.33, 4.94, 23.44], [0.0, 3.29, 23.44], [-6.98, 8.23, 23.44], [2.4, 3.45, 25.46], [-0.26, 2.08, 25.96], [-6.9, 6.41, 25.7], [0.07, 5.03, 25.78], [-8.99, 6.36, 27.97], [2.35, 4.79, 27.76], [0.2, 3.83, 29.15], [-7.15, 8.45, 27.59], [-2.33, 3.53, 7.11], [0.0, 8.09, 7.35], [2.33, 6.36, 7.45], [-4.65, 4.94, 7.02], [0.0, 6.46, 9.47], [-2.33, 4.83, 9.6], [-4.66, 3.37, 9.44], [-2.33, 1.7, 9.44], [-2.33, 3.29, 11.8], [0.0, 8.23, 11.8], [2.33, 6.58, 11.8], [-4.65, 4.94, 11.8], [-4.65, 6.58, 14.13], [-2.33, 4.94, 14.13], [0.0, 9.87, 14.13], [2.33, 8.23, 14.13], [-2.33, 3.29, 16.46], [0.0, 8.23, 16.46], [2.33, 6.58, 16.46], [-4.65, 4.94, 16.46], [0.0, 6.58, 18.79], [-2.33, 4.94, 18.79], [0.0, 9.87, 18.79], [2.33, 8.23, 18.79], [-2.33, 3.29, 21.11], [0.0, 8.23, 21.11], [2.33, 6.58, 21.11], [-4.65, 4.94, 21.11], [0.0, 6.58, 23.44], [-2.33, 4.94, 23.44], [0.0, 9.87, 23.44], [2.33, 8.23, 23.44], [-2.19, 4.12, 27.14], [0.38, 8.39, 25.79], [2.44, 6.61, 25.78], [-4.6, 4.85, 25.77], [1.86, 6.27, 29.85], [-0.68, 6.26, 28.15], [-4.65, 3.51, 28.19], [-1.8, 1.64, 28.35], [0.84, 4.77, 43.4], [0.84, 7.24, 42.19], [3.17, 5.59, 42.19], [-8.47, 6.42, 40.98], [2.0, 6.42, 39.76], [-2.65, 2.3, 38.55], [-0.32, 0.66, 38.55], [-4.98, 11.35, 37.34], [0.84, 4.77, 36.13], [0.81, 7.25, 34.93], [3.17, 5.6, 34.93], [-8.49, 6.43, 33.72], [1.96, 6.45, 32.58], [-0.39, 5.56, 31.29], [1.97, 3.95, 31.38], [-5.01, 11.33, 30.14], [-3.81, 8.06, 43.4], [-3.81, 10.53, 42.19], [-1.49, 8.89, 42.19], [-3.81, 3.13, 40.98], [-2.65, 9.71, 39.76], [-7.31, 5.59, 38.55], [-4.98, 3.95, 38.55], [-0.32, 8.06, 37.34], [-3.81, 8.06, 36.13], [-3.8, 10.53, 34.91], [-1.47, 8.87, 34.93], [-3.8, 3.12, 33.66], [-2.57, 9.66, 32.53], [-4.9, 8.91, 31.36], [-2.69, 7.23, 31.14], [-0.3, 8.11, 30.11], [-1.49, 1.48, 43.4], [-1.49, 3.95, 42.19], [0.84, 2.3, 42.19], [-6.14, 9.71, 40.98], [-0.32, 3.13, 39.76], [-0.32, 5.59, 38.55], [2.0, 3.95, 38.55], [-7.31, 8.06, 37.34], [-1.49, 1.48, 36.13], [-1.5, 3.96, 34.93], [0.85, 2.3, 34.95], [-6.14, 9.71, 33.75], [-0.34, 3.11, 32.57], [-2.57, 2.31, 31.22], [-0.37, 0.67, 31.26], [-7.22, 8.0, 30.35], [-6.14, 4.77, 43.4], [-6.14, 7.24, 42.19], [-3.81, 5.59, 42.19], [-1.49, 6.42, 40.98], [-4.98, 6.42, 39.76], [-4.98, 8.89, 38.55], [-2.65, 7.24, 38.55], [-2.65, 4.77, 37.34], [-6.14, 4.77, 36.13], [-6.14, 7.23, 34.92], [-3.8, 5.59, 34.92], [-1.51, 6.43, 33.65], [-4.94, 6.4, 32.51], [-7.31, 5.53, 31.4], [-4.91, 3.98, 31.24], [-2.63, 4.76, 29.96]], "largest_force_eV_per_A": 0.075}, "notes_on_the_results": {"warnings": ["The Fermi level has reached r²SCAN's own valence band, whose carriers hold it back, so the barriers are less sure. The edges are read just behind the relaxed atoms.", "A negative barrier's size isn't reliable, since the edges were corrected after the charge had settled, and the k-mesh misses the band's extremum. It means that there is little or no barrier, and that the other is about the gap.", "The joined cell has rearranged, moving an atom of Li in Li₂AgSb by 2.6 Å, and another search could end elsewhere.", "Alone, the slab of Li₂AgSb has rearranged, moving an atom of Li by 2.0 Å. Its bare levels are that slab's, and the work is measured against it."]}, "run_times": ["structure search with the learned potential PET-MAD and D3 (184 atoms): 579 s on 16 vCPUs (AMD EPYC).", "r²SCAN+rVV10 potentials and edges of a bulk crystal in our DFT code (4 atoms): 6 s on 16 vCPUs (AMD EPYC).", "HSE06 band edges of a bulk crystal in our DFT code (4 atoms): 9 s on 16 vCPUs (AMD EPYC).", "r²SCAN+rVV10 relaxation of a slab in our DFT code, 4 runs (64 to 184 atoms): 138 to 3,951 s each on 16 vCPUs (AMD EPYC).", "r²SCAN+rVV10 single point of a slab in our DFT code (184 atoms): 1,242 s on 60 vCPUs (Intel Xeon).", "r²SCAN+rVV10 single point of a slab in our DFT code, 2 runs (64 to 120 atoms): 160 to 220 s each on 16 vCPUs (AMD EPYC, Intel Xeon)."]}